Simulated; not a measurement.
{"formula": "Ca2Ag3GaGe4", "space_group": "P-4m2", "property": "Bader charges", "method": {"name": "r²SCAN, with Bader's analysis of the density", "program": "our DFT code", "known_error": "In our tests on over 100 crystals, our DFT code's and VASP's mean charges of an element differed by 0.01 e in the median, and by about 0.3 e at most, in perchlorates, where our DFT code's match a calculation with all the electrons."}, "notes": ["Sites are numbered by element in the order of the structure's list, and are given only where an element's atoms differ by 0.05 e or more.", "A Bader charge is not an oxidation state: in a salt it's usually smaller, and in an alloy it also counts how the atoms share the space.", "Our own script averages the atoms' charges, and gives any maximum of the density on a bond between two like atoms of a non-metal or metalloid to those atoms.", "Electrons between the atoms, as in an electride, count as an atom's unless the density has a maximum there."], "structure": {"cell": {"a": 4.206, "c": 11.532}, "sites": [["Ca", "2g", 0, 0.5, 0.2474], ["Ag", "1a", 0, 0, 0], ["Ag", "2g", 0, 0.5, 0.6438], ["Ga", "1b", 0.5, 0.5, 0], ["Ge", "1c", 0.5, 0.5, 0.5], ["Ge", "1d", 0, 0, 0.5], ["Ge", "2g", 0, 0.5, 0.862]], "relaxed_in": "r²SCAN", "starting_structure": "a guess, made by putting other elements into a known structure and scaling its cell"}, "values": {"mean_charges_e": {"Ca": 1.44, "Ag": -0.45, "Ga": 0.2, "Ge": -0.43}, "charges_of_unlike_sites_e": {"Ag1": -0.3, "Ag2": -0.53, "Ge1": -0.19, "Ge2": -0.2, "Ge3": -0.67}, "mean_basin_volumes_Å3": {"Ca": 14.7, "Ag": 22.1, "Ga": 17.9, "Ge": 22.6}}, "ground_state": {"method": "r²SCAN", "program": "our DFT code", "energy_above_hull_meV_per_atom": 82, "magnetic_order": "none"}, "run_times": {"this_property": ["Our DFT code, r²SCAN single point with Bader charges (10 atoms, 432 k-points): 36 s on 4 vCPUs (AMD EPYC)."]}}